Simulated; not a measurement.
{"reaction": "SiH2(CH3)2 + SiH4 → SiH3CH3 + SiH3CH3", "what": "Exchange of ligands in the gas: CH3 on Si changes places with H on the Si of SiH4.", "about": "One reaction of two uncharged molecules in the gas. The first is a precursor for atomic layer or chemical vapour deposition, a fragment of one or the product of its earlier exchanges, and the other a co-reactant, etchant, by-product or radical that it may meet. Such reactions run where doses overlap, and are only analogues of those on a surface. The reaction was listed by rule, so the same pair may react faster in another way, and its molecules may never have been made. Each is taken as a monomer, though some, such as BH3 and many of Al's, dimerise. Formulas show which atoms are joined, and no multiple bonds.", "method": {"program": "PySCF 2.15.1, in Gaussian basis sets with density fitting. Elements beyond Kr have scalar-relativistic core potentials, and lighter ones no relativity.", "search": "The learned potential OrbMol-v2 searched each molecule's shapes, conformers and spins. It sought the path from random guesses with the bonds half made, and by drawing the free molecules together, and followed each saddle down on both sides. Isomers of one complex are taken to interconvert freely.", "structures": "The lowest few forms of each molecule and the lowest path's saddles were relaxed in ωB97X-D3(BJ), in def2-TZVP with def2-SVP on C and H. So were that path's intermediates, and the reactants' complex and the deepest one where the potential binds them by over 34 kJ/mol, in one whole spin. That functional also gave the harmonic vibrations (by finite differences), the dipoles, the Mayer bond orders and the Hirshfeld charges, whose free atoms are spherical, spin-restricted Hartree–Fock ones.", "energies": "Single points on those structures in def2-TZVPD, with no counterpoise correction. ωB97M-V is the main method, and each molecule has the spin that is lowest in it. Open shells are unrestricted, and so is a singlet saddle, pair's complex or molecule with a partly filled d shell, where ωB97X-D3(BJ) finds that lower. Those states were tested for stability only in that functional, from which the others start. The d⁰ molecules of Cr, Ru and Os were tested too, unless a doubt says otherwise, but are taken as open shells only where all four functionals prefer that by 8 kJ/mol or more, since exact exchange favours it. Other singlet molecules are restricted and untested. r²SCAN has no exact exchange, and usually puts barriers too low. Spin–orbit coupling is left out, but for the levels of free O, OH and halogen atoms, which are from separate first-order PBE0 runs in our DFT code.", "CCSD(T)": "On restricted Hartree–Fock orbitals with a frozen core, in def2-TZVPP, plus MP2's change on going to def2-QZVPP. It isn't extrapolated to a complete basis. Transition metals' outer s and p shells, and the d shells of Ga to Br and In to I, are correlated in these valence bases with no counterpoise correction, which overbinds their saddles and complexes (by up to 26 kJ/mol, or 39%, in a few tests in MP2).", "thermal_terms": "Ideal gases at 1 bar, of rigid rotors with unscaled harmonic vibrations, each in one conformer. The entropy of modes under about 100 cm⁻¹ is damped by Grimme's formula. All the methods share these terms.", "rates": "Transition-state theory from the free reactants over each saddle, with Eckart's tunnelling. That is in series with their meeting, as hard spheres 5 Å across, and with the products' parting, by detailed balance with such a meeting (or for a single product, with its falling apart at kT/h). They're forward rates, in the limit of high pressure, with any complex in a steady state. An error of 10 kJ/mol changes one eightfold at 300 °C. The shared entropies' error can be tenfold too, and isn't in the spread."}, "known_errors": ["Against measurements on small molecules, ωB97M-V missed three of our five marks. Its reaction enthalpies are off by 7 kJ/mol on average (8%) in 27 cases with no transition metal, which passed, and by 20 (24%) in 14 with one, which missed. Its 16 rates of abstraction are off threefold on average, which passed. Its 12 other rates are off twentyfold, and their changes between like cases by 106%, which missed. The worst are its only two of transition metals: Ti(NMe2)4 with NH3 is ten million times too slow, for no known reason, and Fe(CO)4 with H2, which changes spin, 20,000 times too fast. Its 20 activation energies are off by 7 kJ/mol (42%), which missed. In that order CCSD(T), which lacks that Ti case, is off by 6%, 16%, elevenfold, eightfold and 21%. Four more cases have no calculated rate. Nearly all the rates are of silanes and germanes, and none is of Mo, W, Ru, Rh or Ir, nor of an exchange between centres, a silylation, an addition to an oxo or a transfer of O.", "In 47 random cases with a rate, most of them small, a separate search from other random starts gave one over ten times higher in 1 (2%), by 300,000 times, and over ten times lower in 2.", "DFT refines only the potential's lowest saddle for a stage, unless that fails. "], "molecules": {"SiH2(CH3)2": {"spin": "singlet", "reacting_bonds": ["Si–C 1.87 Å, order 1.10"], "charges_e": ["Si +0.34"], "dipole_D": 0.83, "symmetry_number": 2}, "SiH4": {"spin": "singlet", "reacting_bonds": ["Si–H 1.48 Å, order 0.96"], "charges_e": ["Si +0.29"], "dipole_D": 0.0, "symmetry_number": 12}, "SiH3CH3": {"spin": "singlet", "reacting_bonds": ["Si–H 1.49 Å, order 0.95", "Si–C 1.87 Å, order 1.10"], "charges_e": ["Si +0.31"], "dipole_D": 0.83, "symmetry_number": 3}}, "reaction_enthalpy_at_298_K_kJ_mol": {"ωB97M-V": 2.6, "PW6B95-D3(BJ)": 1.9, "PBE0-D3(BJ)": 2.1, "r²SCAN-D4": 2.4, "CCSD(T)": 2.7, "range": "0.8 kJ/mol, of values near zero", "signs": "too near zero to tell"}, "of_which_zero_point_kJ_mol": 1.8, "reaction_entropy_at_298_K_J_mol_K": 9.1, "ωB97M-V_reaction_free_energy_at_1_bar_kJ_mol": {"100 °C": -0.8, "200 °C": -1.8, "300 °C": -2.7, "400 °C": -3.6}, "paths": [{"whole_spin": "singlet", "tries": 128, "path": "The lowest found. A lower one may exist.", "stages": [{"saddle_between": "the reactants' complex and the products' complex, by descents on the potential, whose saddle is like this one", "imaginary_mode_cm-1": "504i", "enthalpy_over_the_free_reactants_at_298_K_kJ_mol": {"ωB97M-V": 288.3, "PW6B95-D3(BJ)": 276.5, "PBE0-D3(BJ)": 270.7, "r²SCAN-D4": 276.3, "CCSD(T)": 297.1, "range": "26.4 kJ/mol, 9% of their mean size", "signs": "agree"}, "of_which_zero_point_kJ_mol": 9.9, "entropy_at_298_K_J_mol_K": -145.8, "parting": ["Si–C 2.14 Å, order 0.57", "Si–H 1.68 Å, order 0.45"], "forming": ["Si–H 1.69 Å, order 0.42", "Si–C 2.11 Å, order 0.60"], "other_bonds_between_the_two": ["Si–Si 2.60 Å, order 0.34"], "charge_on_the_first_reactants_atoms_e": 0.09, "structure_Å": "C 0.00 0.00 0.00; H 0.34 0.89 0.55; H -1.03 0.20 -0.35; H -0.04 -0.86 0.68; Si 1.14 -0.30 -1.45; H 1.48 1.10 -1.90; H 2.51 -0.83 -1.19; C 0.16 -0.40 -3.35; H -0.46 0.33 -2.80; H 0.76 0.13 -4.10; H -0.61 -1.01 -3.86; Si 0.87 -2.36 -3.02; H 0.65 -1.93 -1.42; H 2.19 -2.88 -2.57; H 1.10 -2.37 -4.52; H -0.29 -3.27 -2.86"}]}], "rates": {"°C": [100, 200, 300, 400], "log10_rate_constant_cm3_per_molecule_and_s": {"ωB97M-V": [-54.3, -45.7, -40.0, -36.0], "PW6B95-D3(BJ)": [-52.7, -44.4, -38.9, -35.1], "PBE0-D3(BJ)": [-51.9, -43.7, -38.4, -34.6], "r²SCAN-D4": [-52.7, -44.4, -38.9, -35.1], "CCSD(T)": [-55.6, -46.7, -40.8, -36.7], "range": [3.7, 3.0, 2.4, 2.1]}, "ωB97M-V_log10_chance_per_collision": [-45.0, -36.4, -30.8, -26.8], "ωB97M-V_limited_at_300_°C_by": "a saddle", "ωB97M-V_tunnelling_factor_at_the_highest_saddle": [1.2, 1.1, 1.1, 1.1]}, "run_times": ["search over shapes, conformers and spins, with the learned potential OrbMol-v2, 3 runs (5 to 11 atoms): 13 to 14 s each on 4 vCPUs (Intel Xeon).", "ωB97X-D3(BJ) relaxations and vibrations, and single points in four functionals, in PySCF, 3 runs (5 to 11 atoms): 24 to 129 s each on 4 vCPUs (AMD EPYC).", "search for a reaction's path, with the learned potential OrbMol-v2, 2 runs (16 atoms): 377 to 403 s each on 16 vCPUs (AMD EPYC).", "ωB97X-D3(BJ) saddle search and vibrations, and single points in four functionals, in PySCF (16 atoms): 545 s on 8 vCPUs (AMD EPYC).", "CCSD(T) in a triple-zeta basis, and MP2 in that and a quadruple-zeta one, in PySCF, 2 runs (11 to 16 atoms): 155 to 538 s each on 8 vCPUs (AMD EPYC, Intel Xeon).", "CCSD(T) in a triple-zeta basis, and MP2 in that and a quadruple-zeta one, in PySCF, 2 runs (5 to 8 atoms): 38 to 39 s each on 4 vCPUs (AMD EPYC)."]}